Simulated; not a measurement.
{"formula": "K3RaBr4", "space_group": "P6_3/mmc", "property": "Bader charges", "method": {"name": "r²SCAN+rVV10, with Bader's analysis of the density", "program": "our DFT code", "known_error": "In our tests on over 100 crystals, our DFT code's and VASP's mean charges of an element differed by 0.01 e in the median, and by about 0.3 e at most, in perchlorates, where our DFT code's match a calculation with all the electrons."}, "notes": ["A Bader charge is not an oxidation state: in a salt it's usually smaller, and in an alloy it also counts how the atoms share the space.", "Our own script averages the atoms' charges, and gives any maximum of the density on a bond between two like atoms of a non-metal or metalloid to those atoms.", "Electrons between the atoms, as in an electride, count as an atom's unless the density has a maximum there.", "The values leave out spin–orbit coupling.", "The remaining notes are on the crystal's structure and ground state.", "Nearly all the compounds of Ra from which the hull is built are copies of like elements' compounds, so a missing competing phase is likelier than usual.", "Without a U, r²SCAN+rVV10 can turn an insulating oxide or halide with moments into a metal.", "r²SCAN+rVV10 can give a metal moments that are too large, or that the real one lacks, and can choose the wrong order."], "caution": "The crystal's structure or ground state is in some doubt; see the notes after the results.", "values": {"mean_charges_e": {"K": 0.83, "Ra": 1.01, "Br": -0.86}, "mean_basin_volumes_Å3": {"K": 21.8, "Ra": 42.5, "Br": 46.0}, "electrons_outside_the_atoms_per_formula_unit": 0.07}, "structure": {"cell": {"a": 4.62, "c": 31.756}, "sites": [["K", "2a", 0, 0, 0], ["K", "4f", "1/3", "2/3", 0.6188], ["Ra", "2c", "1/3", "2/3", 0.25], ["Br", "4e", 0, 0, 0.1776], ["Br", "4f", "1/3", "2/3", 0.0595]], "relaxed_in": "r²SCAN+rVV10", "starting_structure": "a guess, made by putting other elements into another crystal's structure, with its cell estimated from like compounds, by learned potentials and a fit to DFT's volumes"}, "ground_state": {"method": "r²SCAN+rVV10", "program": "our DFT code", "energy_above_hull_meV_per_atom": 33, "magnetic_order": "ferromagnetic", "kind_of_order_is_decided_in_this_method": false}, "notes_on_the_results": {"notes": ["The density has maxima away from the nuclei, whose 0.07 electrons per formula unit belong to no atom.", "The remaining notes are on the crystal's structure and ground state.", "The magnetic order is undecided, since the lowest states are too close to rank with confidence.", "The moments vanish in a run with spin–orbit coupling, so the magnetic order that is given may exist only without it."]}, "run_times": {"this_property": ["Our DFT code, r²SCAN+rVV10 single point with Bader charges (16 atoms, 242 k-points, spin-polarised): 73 s on 16 vCPUs (Intel Xeon)."]}}